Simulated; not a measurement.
{"material": "amorphous Si₄₇La₂₇Y₂₆ oxide", "family": "silicate, aluminate and oxynitride glasses", "design": {"Al": 0, "Mg": 0, "Sr": 0, "La": 27, "Y": 26, "Sc": 0, "Ta": 0, "Ti": 0, "nitrogen": 0}, "nominal_atomic_percent": {"Si": 17.18, "La": 9.87, "Y": 9.51, "O": 63.44}, "method": "One small cell of this glass, which a learned potential quenched from the melt. r²SCAN in the DFT code relaxed the atoms without spin, in a cell whose volume the potential had set, and HSE06 was run on the result. A gap lies between a cell's highest filled and lowest empty levels at Γ, so tail and defect states count. The formation energy is from the elements' crystals and O₂ and N₂ molecules, with no correction. The quench is many orders of magnitude faster than any real melt's, and the glass has no hydrogen or pores, so a deposited film may be denser or lighter. This composition may crystallise or unmix when it is really melted.", "check_against_measurements": "None of these values has been checked against measurements.", "atoms_in_the_cell": {"La": 8, "O": 52, "Si": 14, "Y": 8}, "shows_crystalline_order": false, "formation_energy_ev_per_atom": -3.382, "r2scan_gap_ev": 4.573, "hse06_gap_ev": 5.666, "relaxation": {"converged": true, "steps": 15, "energy_change_ev": -0.177, "largest_force_left_ev_per_angstrom": 0.03}, "structure_from_the_learned_potential": {"cubic_cell_side_angstrom": 10.529, "positions_angstrom": {"La": [[7.761, 6.072, 0.132], [0.55, 2.708, 6.459], [5.933, 9.86, 4.696], [7.756, 1.54, 8.549], [10.405, 9.064, 9.101], [4.291, 0.902, 1.479], [7.587, 7.674, 7.316], [0.341, 1.26, 1.099]], "O": [[0.584, 0.465, 5.364], [8.443, 8.127, 9.705], [7.537, 3.642, 9.933], [2.84, 2.81, 5.489], [2.585, 1.429, 7.571], [3.37, 9.569, 2.347], [0.037, 9.337, 1.208], [0.608, 4.536, 4.567], [0.202, 8.608, 3.833], [4.034, 8.352, 8.538], [9.083, 0.478, 10.088], [6.869, 3.502, 1.94], [2.494, 7.906, 5.201], [6.298, 6.52, 1.72], [5.659, 9.188, 0.023], [8.48, 0.291, 5.082], [4.558, 2.795, 3.035], [8.916, 5.192, 3.12], [2.286, 4.809, 1.381], [8.872, 3.254, 7.128], [3.448, 5.424, 4.822], [6.291, 9.813, 7.97], [8.843, 0.818, 2.475], [9.652, 0.623, 7.439], [7.244, 8.084, 5.162], [8.64, 7.905, 2.218], [6.879, 5.054, 7.141], [1.529, 10.471, 9.572], [4.838, 7.587, 3.938], [6.511, 1.385, 0.325], [4.772, 6.95, 6.471], [6.194, 4.482, 4.35], [5.05, 2.266, 6.77], [9.8, 8.778, 6.484], [0.216, 3.36, 2.275], [9.031, 5.848, 6.012], [9.221, 5.456, 8.512], [0.662, 6.859, 2.091], [2.964, 7.099, 0.549], [1.112, 4.194, 8.379], [6.027, 6.815, 8.927], [0.767, 6.814, 7.636], [9.295, 2.742, 4.341], [2.106, 1.394, 2.706], [3.748, 0.25, 5.426], [3.869, 5.425, 8.239], [6.835, 1.879, 3.989], [4.935, 3.467, 0.103], [2.53, 2.127, 10.21], [0.648, 6.081, 10.182], [6.122, 9.877, 2.513], [4.171, 0.308, 9.33]], "Si": [[6.445, 3.023, 0.42], [6.083, 3.23, 3.345], [3.65, 1.627, 6.279], [1.668, 6.273, 0.979], [8.422, 1.441, 3.881], [9.956, 4.052, 3.491], [2.686, 0.934, 9.126], [5.115, 9.499, 9.058], [4.61, 6.861, 8.153], [9.783, 10.342, 6.03], [0.371, 5.613, 8.618], [10.243, 8.205, 2.329], [8.452, 4.794, 7.122], [3.819, 6.987, 5.05]], "Y": [[2.07, 9.973, 4.034], [3.076, 4.218, 9.907], [0.415, 6.942, 5.419], [7.275, 6.475, 3.672], [7.764, 9.848, 0.996], [4.948, 4.42, 6.248], [2.415, 3.577, 3.336], [4.664, 7.959, 1.662]]}}, "structure_relaxed_by_dft": {"cubic_cell_side_angstrom": 10.529, "positions_angstrom": {"La": [[8.165, 5.989, 0.436], [0.507, 2.727, 6.467], [5.925, 9.793, 4.679], [7.728, 1.537, 8.562], [10.426, 9.111, 9.099], [4.299, 0.798, 1.43], [7.566, 7.661, 7.44], [0.301, 1.309, 1.083]], "O": [[0.559, 0.502, 5.317], [8.511, 8.101, 9.84], [7.714, 3.566, 10.031], [2.773, 2.783, 5.46], [2.516, 1.402, 7.536], [3.421, 9.476, 2.382], [0.07, 9.384, 1.266], [0.581, 4.527, 4.563], [0.195, 8.616, 3.873], [3.919, 8.44, 8.437], [9.057, 0.437, 10.059], [6.897, 3.51, 1.988], [2.493, 7.862, 5.105], [6.43, 6.527, 1.693], [5.537, 9.224, 0.018], [8.461, 0.293, 5.103], [4.554, 2.762, 3.006], [8.922, 5.203, 3.026], [2.254, 4.775, 1.386], [8.829, 3.256, 7.155], [3.473, 5.377, 4.787], [6.289, 9.823, 8.002], [8.845, 0.815, 2.489], [9.674, 0.649, 7.437], [7.238, 8.06, 5.232], [8.707, 7.872, 2.241], [6.854, 5.08, 7.159], [1.551, 0.024, 9.655], [4.881, 7.48, 3.872], [6.522, 1.378, 0.362], [4.745, 6.999, 6.401], [6.196, 4.433, 4.379], [4.968, 2.286, 6.793], [9.816, 8.818, 6.5], [0.198, 3.343, 2.29], [9.038, 5.813, 5.997], [9.177, 5.48, 8.519], [0.729, 6.908, 2.089], [2.97, 6.961, 0.42], [1.081, 4.236, 8.346], [5.909, 6.964, 8.866], [0.725, 6.879, 7.718], [9.226, 2.772, 4.336], [2.126, 1.357, 2.645], [3.748, 0.266, 5.387], [3.807, 5.492, 8.172], [6.794, 1.821, 3.975], [5.081, 3.564, 0.065], [2.595, 2.237, 10.144], [0.534, 6.043, 10.232], [6.148, 9.786, 2.503], [4.177, 0.37, 9.269]], "Si": [[6.543, 3.011, 0.462], [6.066, 3.193, 3.354], [3.599, 1.621, 6.253], [1.647, 6.229, 0.956], [8.397, 1.434, 3.889], [9.93, 4.055, 3.494], [2.685, 0.998, 9.112], [5.056, 9.506, 9.023], [4.518, 6.946, 8.07], [9.79, 10.371, 6.022], [0.324, 5.623, 8.637], [10.287, 8.237, 2.36], [8.43, 4.806, 7.131], [3.818, 6.947, 4.976]], "Y": [[2.082, 9.981, 3.99], [3.24, 4.314, 9.948], [0.387, 7.004, 5.497], [7.227, 6.455, 3.745], [7.78, 9.776, 0.989], [4.923, 4.428, 6.265], [2.407, 3.531, 3.321], [4.686, 7.865, 1.597]]}}, "run_times": ["a learned potential's quench at 7 K/ps in LAMMPS, 4 melts to a run, 4 runs (402 atoms): 4,657 to 4,738 s each on 4 vCPUs (AMD EPYC).", "a learned potential's quench of 6 small cells in LAMMPS (82 atoms): 244 s on 4 vCPUs (AMD EPYC).", "r²SCAN relaxation, 6 runs (82 atoms): 36 to 215 s each on 16 vCPUs (AMD EPYC, Intel Xeon).", "r²SCAN single point, 6 runs (82 atoms): 6 to 12 s each on 16 vCPUs (AMD EPYC, Intel Xeon).", "HSE06 single point, 6 runs (82 atoms): 17 to 40 s each on 16 vCPUs (AMD EPYC, Intel Xeon)."]}